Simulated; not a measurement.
{"series": "Adsorption of the hydrides of Si, P, S and Cl on hydroxylated wurtzite ZnO(0001), with 5.6 bridging OH per nm²", "what_changes": "the element", "about": "These values are gathered from the members' own records, and the series may have further members that aren't given here. A pair of members is compared in the methods that have both. The methods disagree on it if two put it in opposite orders, each by more than any stated margin, and it's otherwise too close to tell if one is within that margin. Signs are counted likewise. A percentage is null where the mean size is within the margin. Agreement between methods doesn't show that they're right.", "quantities": [{"quantity": "adsorption energy, in eV", "methods_and_checks": ["Plane-wave PAW DFT, with one adsorbate in a periodic slab's cell. A learned potential proposed the poses, r²SCAN+rVV10 relaxed the best, and the other functionals took its lowest structure, which they relaxed again on metals and left as it was elsewhere, so another form may be lower in them. Each value is for the lowest structure found in which the adsorbate stays whole, counted from the clean slab and the free adsorbate, and is negative for binding. A member that reacted in every start, or in effect in its lowest structure, is missing. Reactions weren't searched for and no barrier was calculated, so a member with no remark on a lower product may be only metastable too. Members can also differ in their cell, as each one's coverage shows, and unlike surfaces in their slab's thickness and in how fully they're ended."], "members": [{"member": "SiH4", "note": "0.9 per nm²; Si bonded to the surface's O at 1.69 Å, with 3 Zn–O bonds of the slab opened; the search also met a lower product of a reaction, at -1.35 eV in r²SCAN+rVV10; its class is unchecked against measurements", "r²SCAN+rVV10": -0.86, "rev-vdW-DF2": -0.65, "RPBE-D3": -0.76, "HSE06-D3": -0.94, "ωB97M-V": -0.63}, {"member": "PH3", "note": "0.9 per nm²; P bonded to the surface's Zn at 2.44 Å, with 1 Zn–O bond of the slab opened; its class is unchecked against measurements", "r²SCAN+rVV10": -0.49, "rev-vdW-DF2": -0.42, "RPBE-D3": -0.52, "HSE06-D3": -0.54, "ωB97M-V": -0.41}], "agreement": {"margin": 0.05, "all methods": {"on_each_member's_sign": {"agree": 2, "disagree": 0}, "on_each_pair's_order": {"agree": 1, "disagree": 0}}, "rev-vdW-DF2 against r²SCAN+rVV10": {"on_each_member's_sign": {"agree": 2, "disagree": 0}, "on_each_pair's_order": {"agree": 1, "disagree": 0}, "mean_difference": 0.14, "mean_absolute_difference_as_percent_of_the_mean_size": 20.7, "mean_absolute_difference_in_changes_between_members_as_percent_of_their_mean_size": 37.8}, "RPBE-D3 against r²SCAN+rVV10": {"on_each_member's_sign": {"agree": 2, "disagree": 0}, "on_each_pair's_order": {"agree": 1, "disagree": 0}, "mean_difference": 0.035, "mean_absolute_difference_as_percent_of_the_mean_size": 9.6, "mean_absolute_difference_in_changes_between_members_as_percent_of_their_mean_size": 35.1}, "HSE06-D3 against r²SCAN+rVV10": {"on_each_member's_sign": {"agree": 2, "disagree": 0}, "on_each_pair's_order": {"agree": 1, "disagree": 0}, "mean_difference": -0.065, "mean_absolute_difference_as_percent_of_the_mean_size": 9.6, "mean_absolute_difference_in_changes_between_members_as_percent_of_their_mean_size": 8.1}, "ωB97M-V against r²SCAN+rVV10": {"on_each_member's_sign": {"agree": 2, "disagree": 0}, "on_each_pair's_order": {"agree": 1, "disagree": 0}, "mean_difference": 0.155, "mean_absolute_difference_as_percent_of_the_mean_size": 23.0, "mean_absolute_difference_in_changes_between_members_as_percent_of_their_mean_size": 40.5}}}]}